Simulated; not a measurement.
{"series": "Paramagnetic pairs with Si on a site of La in hexagonal La₂O₃, at the charge -1", "what_changes": "its partner (a small v is a vacancy)", "about": "These values are gathered from the members' own records, and the series may have further members that aren't given here. A pair of members is compared in the methods that have both. The methods disagree on it if two put it in opposite orders, each by more than any stated margin, and it's otherwise too close to tell if one is within that margin. Signs are counted likewise. A percentage is null where the mean size is within the margin. Agreement between methods doesn't show that they're right.", "quantities": [{"quantity": "the principal hyperfine coupling of ¹³⁹La, for the shell and along the axis where it's largest in HSE06, in MHz", "methods_and_checks": ["These are calculated by DFT in VASP, in HSE06, a dielectric-dependent PBE0, r²SCAN and PBEsol, all at HSE06's static structure, with no spin–orbit coupling. Even in the hybrids, a small isotropic part can be off by tens of per cent or more for that reason, as each record's tests on radicals show. Each cell has one k-point. For the same spin density a coupling goes as 1/S. Against measured couplings, HSE06's median error in size was 7% for nuclei other than transition-metal guests' own, which passed our check, and 39% for those, which missed it: d³ and d⁵ ions were too small, and the d⁷ and d⁸ ions of Co, Ni and Cu too large."], "members": [{"member": "Ge_La, S = 1/2", "note": "never the lowest charge", "HSE06": 88.7, "DD-PBE0": 88.3, "r²SCAN": 94.9}, {"member": "N_O, S = 1/2", "note": "on site 2 of O's 2 kinds (4 La at a mean 2.39 Å in the crystal); never the lowest charge; its spin is spread widely", "HSE06": 69.2}, {"member": "v_La, S = 1/2", "note": "never the lowest charge", "HSE06": 34.7, "DD-PBE0": 35.9, "r²SCAN": 41.5, "PBEsol": 37.8}]}, {"quantity": "the principal hyperfine coupling of ¹⁷O, for the shell and along the axis where it's largest in HSE06, in MHz", "methods_and_checks": ["These are calculated by DFT in VASP, in HSE06, a dielectric-dependent PBE0, r²SCAN and PBEsol, all at HSE06's static structure, with no spin–orbit coupling. Even in the hybrids, a small isotropic part can be off by tens of per cent or more for that reason, as each record's tests on radicals show. Each cell has one k-point. For the same spin density a coupling goes as 1/S. Against measured couplings, HSE06's median error in size was 7% for nuclei other than transition-metal guests' own, which passed our check, and 39% for those, which missed it: d³ and d⁵ ions were too small, and the d⁷ and d⁸ ions of Co, Ni and Cu too large."], "members": [{"member": "Ge_La, S = 1/2", "note": "never the lowest charge", "HSE06": -19.8, "DD-PBE0": -19.5, "r²SCAN": -25.7, "PBEsol": -15.7}, {"member": "N_O, S = 1/2", "note": "on site 2 of O's 2 kinds (4 La at a mean 2.39 Å in the crystal); never the lowest charge; its spin is spread widely", "HSE06": -10.7}, {"member": "v_La, S = 1/2", "note": "never the lowest charge", "HSE06": -266.0, "DD-PBE0": -261.0, "r²SCAN": -292.0, "PBEsol": -201.0}]}]}